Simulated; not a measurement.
{"material": "Pnma SrCO₃(001) on R-3m LaCuO₂(01-12)", "family": "junctions of semiconductors and insulators", "design": {"substrate": "LaCuO2", "film": "SrCO3", "fit": 1}, "method": "One abrupt interface between two stoichiometric slabs in vacuum, at 0 K, with the film strained to the substrate. Each crystal was relaxed beforehand in r²SCAN+rVV10 in VASP. The learned potential PET-MAD ranked its faces and endings, and with D3 chose the arrangement, and but for a ferromagnet set the film's thinning and inner displacements and each slab's far face, which DFT holds as they are. r²SCAN+rVV10 in our DFT code (PAW, 480 eV, dipole correction) relaxed up to 6 Å on each side of the interface, and the same atoms of each slab alone, for up to three pairs of endings. The values are those of the pair with the highest work of separation less what its two cuts cost in the potential. Band edges are those of the unstrained bulk crystals in HSE06, plus any spin–orbit shift from r²SCAN in VASP, lined up by the atoms' potentials in each slab's middle, and followed to the interface along any field there.", "check_against_measurements": {"summary": "The valence offsets were compared with published measurements on 103 pairs, whatever face was measured, and the conduction offsets on 40, many of them derived from measured gaps. They were 0.91 and 0.93 eV off (root mean square). Half of the valence offsets were within 0.38 eV, but 19 missed by over 1 eV, and the worst by 3.9 eV. Sorted afterwards, those with a face that is said to be made neutral by a partly filled plane, or with a warning of a field, did no better than predicting no change, and those with a gap of over 6 eV were about 1.2 eV off. The work and the dipole are unchecked. About a fifth of the library was added after this comparison: most of its magnets, ordered alloys and semimetals, every crystal of over 24 atoms, and those with Pr, Nd or a noble gas.", "properties": {"valence offset": {"bar": "missed, with a mean error in a change of 0.92 eV, against a bar of 0.35 and 1.76 for predicting no change", "least_change_taken_as_resolved": "0.95 eV"}, "conduction offset": {"bar": "missed, with a mean error in a change of 0.70 eV, against a bar of 0.35 and 1.42 for predicting no change", "least_change_taken_as_resolved": "0.95 eV"}}}, "known_limit": "Our DFT code often warns that a k-mesh, which is shifted off Γ, lacks the crystal's symmetry. For 107 bulk crystals with that warning, the HSE06 gaps were within 0.1 eV of VASP's. Its effect on the slabs is untested.", "warnings": ["Nothing tests whether the two crystals would react, or whether this interface could be grown. Other faces, endings or oxygen contents can give very different values."], "substrate": {"formula": "LaCuO2", "space_group": "R-3m", "lattice_lengths_A": [3.832, 3.832, 16.906], "face": "(01-12)", "cells_in_the_ending": 1, "outer_planes_before_relaxing": "O, LaCu at 0.7 Å, O at 1.3 Å", "hse06_gap_eV": 3.82, "spin_orbit_coupling_included": true, "bare_ionisation_energy_eV": 5.32, "bare_electron_affinity_eV": 1.51}, "film": {"formula": "SrCO3", "space_group": "Pnma", "lattice_lengths_A": [5.914, 5.107, 8.407], "face": "(001)", "cells_in_the_ending": 1, "outer_planes_before_relaxing": "SrO, O₂ at 0.8 Å, C₂ at 1.4 Å, O₂ at 2.0 Å", "hse06_gap_eV": 6.4, "spin_orbit_coupling_included": true, "bare_ionisation_energy_eV": 5.88, "bare_electron_affinity_eV": -0.52}, "fit": "3 cells of SrCO₃(001) on 4 of LaCuO₂(01-12), with [100] along [01-1-1], in 92.8 Å² and 246 atoms; the film is strained by +2.4% and +0.0% in the plane and −1.1% along its normal", "values": {"valence_offset_eV": -1.87, "conduction_offset_eV": 0.72, "work_of_separation_J_per_m2": 0.81, "shortest_distance_across_A": 2.43, "interface_dipole_eV": -1.31, "alignment": "straddling (type I), with the lower conduction edge in LaCuO₂ and the higher valence edge in LaCuO₂"}, "standard_errors": {}, "definitions": {"valence_offset_eV": "The film's valence edge less the substrate's.", "conduction_offset_eV": "The film's conduction edge less the substrate's.", "work_of_separation_J_per_m2": "The energy to part the interface into two relaxed slabs, with the film still strained.", "shortest_distance_across_A": "The shortest distance between an atom of the substrate and one of the film.", "interface_dipole_eV": "How far joining raises the film's levels against the substrate's, from where a common vacuum level puts them."}, "search": ["the learned potential PET-MAD, with D3's dispersion, relaxed 32 placings, and has a work of separation of 0.97 J/m² for this one", "LaCuO₂ ends, before relaxing and in one cell of its face, in O, LaCu at 0.7 Å, O at 1.3 Å", "SrCO₃ ends, before relaxing and in one cell of its face, in SrO, O₂ at 0.8 Å, C₂ at 1.4 Å, O₂ at 2.0 Å"], "other_endings": [], "bonding": "shortest distance across 2.43 Å (Sr–O, the film's atom first); contacts within 1.17 times their covalent radii and 0.7 Å of both atoms' shortest: Sr–O 3.2 per nm² at 2.43–2.57 Å, O–La 6.5 per nm² at 2.83–3.04 Å, Sr–Cu 3.2 per nm² at 2.93–3.07 Å", "structure": {"cell_A": [[0.0, 6.054, 0.0], [-15.328, 0.0, 0.0], [0.0, 0.0, 50.4]], "symbols": "O La Cu O O La Cu O O La Cu O O La Cu O O La Cu O O La Cu O O La Cu O O La Cu O O La Cu O O La Cu O O La Cu O O La Cu O O La Cu O O La Cu O O La Cu O O La Cu O O La Cu O O La Cu O O La Cu O O La Cu O O La Cu O O La Cu O O La Cu O O La Cu O Sr O O O C C O O O Sr Sr O O O C C O O O Sr Sr O O O C C O O O Sr Sr O O O C C O O O Sr Sr O O O C C O O O Sr Sr O O O C C O O O Sr Sr O O O C C O O O Sr Sr O O O C C O O O Sr Sr O O O C C O O O Sr Sr O O O C C O O O Sr Sr O O O C C O O O Sr Sr O O O C C O O O Sr Sr O O O C C O O O Sr Sr O O O C C O O O Sr Sr O O O C C O O O Sr", "substrate_atoms": 96, "positions_from_the_learned_potential_A": [[-11.49, 4.65, 6.57], [-9.58, 5.85, 7.05], [-11.49, 2.96, 7.14], [-7.66, 1.24, 7.65], [-9.57, 5.86, 9.4], [-11.5, 1.18, 10.05], [-9.58, 4.19, 10.07], [-9.58, 2.51, 10.72], [-11.5, 1.06, 12.48], [-9.58, 2.42, 13.14], [-11.5, 5.44, 13.14], [-7.66, 3.77, 13.79], [-9.58, 2.28, 15.57], [-11.5, 3.63, 16.23], [-9.58, 0.6, 16.23], [-9.58, 4.98, 16.88], [-11.52, 3.53, 18.63], [-9.58, 4.95, 19.24], [-11.51, 1.89, 19.39], [-7.65, 0.15, 20.0], [-9.59, 4.5, 21.53], [-11.41, 5.82, 22.38], [-9.54, 2.73, 21.78], [-9.53, 1.08, 22.38], [-7.66, 4.65, 6.57], [-5.74, 5.85, 7.05], [-7.66, 2.96, 7.14], [-3.83, 1.24, 7.65], [-5.74, 5.86, 9.4], [-7.66, 1.18, 10.05], [-5.74, 4.19, 10.07], [-5.75, 2.51, 10.72], [-7.66, 1.06, 12.48], [-5.75, 2.42, 13.14], [-7.66, 5.44, 13.14], [-3.83, 3.77, 13.79], [-5.75, 2.28, 15.57], [-7.66, 3.63, 16.23], [-5.75, 0.6, 16.23], [-5.75, 4.98, 16.88], [-7.65, 3.51, 18.63], [-5.73, 4.95, 19.28], [-7.65, 1.87, 19.4], [-3.85, 0.21, 20.11], [-5.74, 4.54, 21.6], [-7.73, 5.76, 22.37], [-5.81, 2.77, 21.84], [-5.95, 1.17, 22.64], [-3.83, 4.65, 6.57], [-1.91, 5.85, 7.05], [-3.83, 2.96, 7.14], [-15.32, 1.24, 7.65], [-1.91, 5.86, 9.4], [-3.83, 1.18, 10.05], [-1.91, 4.19, 10.07], [-1.92, 2.51, 10.72], [-3.83, 1.06, 12.48], [-1.92, 2.42, 13.14], [-3.83, 5.44, 13.14], [-0.0, 3.77, 13.79], [-1.92, 2.28, 15.57], [-3.83, 3.63, 16.23], [-1.92, 0.6, 16.23], [-1.92, 4.98, 16.88], [-3.8, 3.54, 18.67], [-1.92, 4.99, 19.36], [-3.82, 1.91, 19.47], [-15.32, 0.22, 20.14], [-1.92, 4.56, 21.72], [-3.93, 5.88, 22.55], [-1.93, 2.76, 21.79], [-1.95, 1.16, 22.63], [-15.32, 4.65, 6.57], [-13.41, 5.85, 7.05], [-15.32, 2.96, 7.14], [-11.49, 1.24, 7.65], [-13.41, 5.86, 9.4], [-15.33, 1.18, 10.05], [-13.41, 4.19, 10.07], [-13.41, 2.51, 10.72], [-15.33, 1.06, 12.48], [-13.41, 2.42, 13.14], [0.0, 5.44, 13.14], [-11.5, 3.77, 13.79], [-13.41, 2.28, 15.57], [0.0, 3.63, 16.23], [-13.41, 0.6, 16.23], [-13.41, 4.98, 16.88], [-0.02, 3.54, 18.68], [-13.44, 4.96, 19.3], [-0.01, 1.92, 19.49], [-11.5, 0.18, 20.0], [-13.41, 4.57, 21.65], [-15.27, 5.89, 22.59], [-13.36, 2.79, 21.84], [-13.25, 1.19, 22.63], [-12.3, 5.44, 43.56], [-14.86, 0.25, 43.83], [-0.65, 3.57, 42.95], [-13.73, 3.58, 42.95], [-14.86, 0.47, 42.58], [-14.86, 3.54, 42.33], [-0.64, 0.54, 41.91], [-13.75, 0.55, 41.92], [-14.86, 3.45, 41.04], [-12.3, 2.51, 41.04], [-14.86, 5.62, 39.65], [-12.3, 4.67, 39.65], [-11.2, 1.55, 38.85], [-13.4, 1.55, 38.85], [-12.3, 4.58, 38.37], [-12.3, 1.55, 38.19], [-11.2, 4.58, 37.71], [-13.4, 4.58, 37.71], [-12.31, 1.62, 36.9], [-14.86, 2.59, 36.9], [-12.3, 5.52, 35.5], [-14.86, 0.44, 35.5], [-0.63, 3.53, 34.69], [-13.75, 3.54, 34.69], [-14.86, 0.51, 34.21], [-14.86, 3.54, 34.03], [-0.63, 0.5, 33.55], [-13.76, 0.52, 33.55], [-14.86, 3.47, 32.74], [-12.3, 2.49, 32.75], [-14.86, 5.62, 31.34], [-12.3, 4.65, 31.34], [-11.2, 1.55, 30.53], [-13.4, 1.55, 30.54], [-12.3, 4.58, 30.06], [-12.3, 1.55, 29.87], [-11.2, 4.58, 29.4], [-13.4, 4.58, 29.39], [-12.3, 1.62, 28.59], [-14.86, 2.6, 28.64], [-12.26, 5.51, 27.24], [-14.94, 0.46, 27.21], [-0.64, 3.62, 26.43], [-13.76, 3.59, 26.35], [-14.85, 0.49, 25.94], [-14.89, 3.66, 25.73], [-0.6, 0.52, 25.21], [-13.7, 0.46, 25.37], [-14.94, 3.7, 24.45], [-12.36, 2.41, 24.66], [-2.08, 5.44, 43.56], [-4.64, 0.25, 43.83], [-5.76, 3.57, 42.95], [-3.52, 3.58, 42.95], [-4.64, 0.47, 42.58], [-4.64, 3.54, 42.33], [-5.75, 0.54, 41.91], [-3.53, 0.55, 41.92], [-4.64, 3.45, 41.04], [-2.08, 2.51, 41.04], [-4.64, 5.62, 39.65], [-2.09, 4.67, 39.65], [-0.98, 1.55, 38.85], [-3.18, 1.55, 38.85], [-2.08, 4.58, 38.37], [-2.08, 1.55, 38.19], [-0.98, 4.58, 37.71], [-3.19, 4.58, 37.71], [-2.09, 1.62, 36.9], [-4.64, 2.59, 36.9], [-2.08, 5.52, 35.5], [-4.64, 0.44, 35.5], [-5.74, 3.53, 34.69], [-3.54, 3.54, 34.69], [-4.64, 0.51, 34.21], [-4.64, 3.54, 34.03], [-5.74, 0.5, 33.55], [-3.54, 0.52, 33.55], [-4.64, 3.47, 32.74], [-2.08, 2.49, 32.75], [-4.64, 5.62, 31.34], [-2.09, 4.65, 31.34], [-0.98, 1.55, 30.53], [-3.18, 1.55, 30.54], [-2.08, 4.58, 30.06], [-2.08, 1.55, 29.87], [-0.98, 4.58, 29.4], [-3.19, 4.58, 29.39], [-2.09, 1.65, 28.59], [-4.63, 2.6, 28.62], [-2.09, 5.56, 27.26], [-4.52, 0.47, 27.19], [-5.75, 3.61, 26.27], [-3.54, 3.63, 26.41], [-4.66, 0.53, 25.92], [-4.6, 3.69, 25.68], [-5.83, 0.51, 25.41], [-3.61, 0.56, 25.16], [-4.51, 3.77, 24.4], [-2.07, 2.48, 24.71], [-7.19, 5.44, 43.56], [-9.75, 0.25, 43.83], [-10.87, 3.57, 42.95], [-8.62, 3.58, 42.95], [-9.75, 0.47, 42.58], [-9.75, 3.54, 42.33], [-10.86, 0.54, 41.91], [-8.64, 0.55, 41.92], [-9.75, 3.45, 41.04], [-7.19, 2.51, 41.04], [-9.75, 5.62, 39.65], [-7.19, 4.67, 39.65], [-6.09, 1.55, 38.85], [-8.29, 1.55, 38.85], [-7.19, 4.58, 38.37], [-7.19, 1.55, 38.19], [-6.09, 4.58, 37.71], [-8.3, 4.58, 37.71], [-7.2, 1.62, 36.9], [-9.75, 2.59, 36.9], [-7.19, 5.52, 35.5], [-9.75, 0.44, 35.5], [-10.85, 3.53, 34.69], [-8.64, 3.54, 34.69], [-9.75, 0.51, 34.21], [-9.75, 3.54, 34.03], [-10.85, 0.5, 33.55], [-8.65, 0.52, 33.55], [-9.75, 3.47, 32.74], [-7.19, 2.49, 32.75], [-9.75, 5.62, 31.34], [-7.2, 4.65, 31.34], [-6.09, 1.55, 30.53], [-8.29, 1.55, 30.54], [-7.19, 4.58, 30.06], [-7.19, 1.55, 29.87], [-6.09, 4.58, 29.4], [-8.3, 4.58, 29.39], [-7.2, 1.61, 28.59], [-9.75, 2.56, 28.6], [-7.24, 5.5, 27.23], [-9.76, 0.46, 26.94], [-10.87, 3.53, 26.41], [-8.65, 3.51, 26.35], [-9.74, 0.42, 25.65], [-9.78, 3.55, 25.72], [-10.86, 0.4, 25.01], [-8.6, 0.35, 25.06], [-9.82, 3.54, 24.44], [-7.16, 2.4, 24.6]], "relaxed_positions_A": [[-11.49, 4.65, 6.57], [-9.58, 5.85, 7.05], [-11.49, 2.96, 7.14], [-7.66, 1.24, 7.65], [-9.57, 5.86, 9.4], [-11.5, 1.18, 10.05], [-9.58, 4.19, 10.07], [-9.58, 2.51, 10.72], [-11.5, 1.06, 12.48], [-9.58, 2.42, 13.14], [-11.5, 5.44, 13.14], [-7.66, 3.77, 13.79], [-9.58, 2.28, 15.57], [-11.5, 3.63, 16.23], [-9.58, 0.6, 16.23], [-9.58, 4.98, 16.88], [-11.53, 3.54, 18.66], [-9.59, 4.94, 19.24], [-11.52, 1.9, 19.43], [-7.66, 0.17, 20.02], [-9.6, 4.51, 21.56], [-11.41, 5.85, 22.36], [-9.55, 2.75, 21.85], [-9.52, 1.11, 22.5], [-7.66, 4.65, 6.57], [-5.74, 5.85, 7.05], [-7.66, 2.96, 7.14], [-3.83, 1.24, 7.65], [-5.74, 5.86, 9.4], [-7.66, 1.18, 10.05], [-5.74, 4.19, 10.07], [-5.75, 2.51, 10.72], [-7.66, 1.06, 12.48], [-5.75, 2.42, 13.14], [-7.66, 5.44, 13.14], [-3.83, 3.77, 13.79], [-5.75, 2.28, 15.57], [-7.66, 3.63, 16.23], [-5.75, 0.6, 16.23], [-5.75, 4.98, 16.88], [-7.65, 3.52, 18.66], [-5.72, 4.94, 19.28], [-7.65, 1.89, 19.42], [-3.84, 0.22, 20.14], [-5.73, 4.54, 21.63], [-7.72, 5.77, 22.33], [-5.8, 2.77, 21.9], [-5.93, 1.18, 22.72], [-3.83, 4.65, 6.57], [-1.91, 5.85, 7.05], [-3.83, 2.96, 7.14], [-15.32, 1.24, 7.65], [-1.91, 5.86, 9.4], [-3.83, 1.18, 10.05], [-1.91, 4.19, 10.07], [-1.92, 2.51, 10.72], [-3.83, 1.06, 12.48], [-1.92, 2.42, 13.14], [-3.83, 5.44, 13.14], [0.0, 3.77, 13.79], [-1.92, 2.28, 15.57], [-3.83, 3.63, 16.23], [-1.92, 0.6, 16.23], [-1.92, 4.98, 16.88], [-3.8, 3.54, 18.7], [-1.92, 4.98, 19.36], [-3.81, 1.93, 19.53], [-15.33, 0.23, 20.17], [-1.92, 4.56, 21.76], [-3.92, 5.88, 22.53], [-1.93, 2.76, 21.81], [-1.95, 1.17, 22.69], [-15.32, 4.65, 6.57], [-13.41, 5.85, 7.05], [-15.32, 2.96, 7.14], [-11.49, 1.24, 7.65], [-13.41, 5.86, 9.4], [-15.33, 1.18, 10.05], [-13.41, 4.19, 10.07], [-13.41, 2.51, 10.72], [-15.33, 1.06, 12.48], [-13.41, 2.42, 13.14], [0.0, 5.44, 13.14], [-11.5, 3.77, 13.79], [-13.41, 2.28, 15.57], [0.0, 3.63, 16.23], [-13.41, 0.6, 16.23], [-13.41, 4.98, 16.88], [-0.02, 3.55, 18.72], [-13.43, 4.96, 19.3], [-0.02, 1.94, 19.55], [-11.5, 0.19, 20.03], [-13.41, 4.57, 21.67], [-15.28, 5.9, 22.56], [-13.38, 2.79, 21.87], [-13.28, 1.2, 22.7], [-12.3, 5.43, 43.62], [-14.86, 0.25, 43.9], [-0.65, 3.56, 43.02], [-13.73, 3.57, 43.01], [-14.86, 0.47, 42.64], [-14.86, 3.53, 42.4], [-0.64, 0.53, 41.98], [-13.75, 0.54, 41.98], [-14.86, 3.44, 41.1], [-12.3, 2.5, 41.1], [-14.86, 5.61, 39.71], [-12.3, 4.66, 39.72], [-11.2, 1.55, 38.91], [-13.4, 1.54, 38.92], [-12.3, 4.57, 38.44], [-12.3, 1.55, 38.25], [-11.2, 4.57, 37.77], [-13.41, 4.57, 37.77], [-12.31, 1.61, 36.96], [-14.86, 2.59, 36.97], [-12.3, 5.51, 35.56], [-14.86, 0.43, 35.57], [-0.63, 3.52, 34.76], [-13.75, 3.54, 34.75], [-14.86, 0.5, 34.28], [-14.86, 3.53, 34.1], [-0.63, 0.5, 33.62], [-13.76, 0.51, 33.62], [-14.86, 3.46, 32.81], [-12.3, 2.49, 32.81], [-14.86, 5.61, 31.4], [-12.3, 4.64, 31.41], [-11.2, 1.55, 30.6], [-13.4, 1.54, 30.6], [-12.3, 4.57, 30.12], [-12.3, 1.55, 29.94], [-11.2, 4.57, 29.46], [-13.41, 4.57, 29.46], [-12.3, 1.61, 28.66], [-14.86, 2.6, 28.66], [-12.26, 5.51, 27.27], [-14.94, 0.44, 27.29], [-0.64, 3.6, 26.49], [-13.75, 3.59, 26.42], [-14.85, 0.5, 26.01], [-14.88, 3.65, 25.79], [-0.59, 0.52, 25.29], [-13.69, 0.51, 25.46], [-14.92, 3.7, 24.51], [-12.36, 2.43, 24.68], [-2.08, 5.43, 43.62], [-4.64, 0.25, 43.9], [-5.76, 3.56, 43.02], [-3.52, 3.57, 43.01], [-4.64, 0.47, 42.64], [-4.64, 3.53, 42.4], [-5.75, 0.53, 41.98], [-3.53, 0.54, 41.98], [-4.64, 3.44, 41.1], [-2.08, 2.5, 41.1], [-4.64, 5.61, 39.71], [-2.09, 4.66, 39.72], [-0.98, 1.55, 38.91], [-3.19, 1.54, 38.92], [-2.08, 4.57, 38.44], [-2.08, 1.55, 38.25], [-0.98, 4.57, 37.77], [-3.19, 4.57, 37.77], [-2.09, 1.61, 36.96], [-4.64, 2.59, 36.97], [-2.08, 5.51, 35.56], [-4.64, 0.43, 35.57], [-5.74, 3.52, 34.76], [-3.54, 3.54, 34.75], [-4.64, 0.5, 34.28], [-4.64, 3.53, 34.1], [-5.74, 0.5, 33.62], [-3.54, 0.51, 33.62], [-4.64, 3.46, 32.81], [-2.08, 2.49, 32.81], [-4.64, 5.61, 31.4], [-2.09, 4.64, 31.41], [-0.98, 1.55, 30.6], [-3.19, 1.54, 30.6], [-2.08, 4.57, 30.12], [-2.08, 1.55, 29.94], [-0.98, 4.57, 29.46], [-3.19, 4.57, 29.46], [-2.09, 1.64, 28.66], [-4.64, 2.6, 28.64], [-2.09, 5.55, 27.28], [-4.52, 0.44, 27.28], [-5.75, 3.59, 26.33], [-3.54, 3.6, 26.48], [-4.66, 0.53, 26.0], [-4.6, 3.67, 25.75], [-5.83, 0.54, 25.5], [-3.6, 0.56, 25.25], [-4.5, 3.76, 24.48], [-2.07, 2.49, 24.72], [-7.19, 5.43, 43.62], [-9.75, 0.25, 43.9], [-10.87, 3.56, 43.02], [-8.63, 3.57, 43.01], [-9.75, 0.47, 42.64], [-9.75, 3.53, 42.4], [-10.86, 0.53, 41.98], [-8.64, 0.54, 41.98], [-9.75, 3.44, 41.1], [-7.19, 2.5, 41.1], [-9.75, 5.61, 39.71], [-7.2, 4.66, 39.72], [-6.09, 1.55, 38.91], [-8.29, 1.54, 38.92], [-7.19, 4.57, 38.44], [-7.19, 1.55, 38.25], [-6.09, 4.57, 37.77], [-8.3, 4.57, 37.77], [-7.2, 1.61, 36.96], [-9.75, 2.59, 36.97], [-7.19, 5.51, 35.56], [-9.75, 0.43, 35.57], [-10.85, 3.52, 34.76], [-8.64, 3.54, 34.75], [-9.75, 0.5, 34.28], [-9.75, 3.53, 34.1], [-10.85, 0.5, 33.62], [-8.65, 0.51, 33.62], [-9.75, 3.46, 32.81], [-7.19, 2.49, 32.81], [-9.75, 5.61, 31.4], [-7.2, 4.64, 31.41], [-6.09, 1.55, 30.6], [-8.29, 1.54, 30.6], [-7.19, 4.57, 30.12], [-7.19, 1.55, 29.94], [-6.09, 4.57, 29.46], [-8.3, 4.57, 29.46], [-7.2, 1.61, 28.66], [-9.75, 2.55, 28.63], [-7.24, 5.49, 27.26], [-9.77, 0.45, 27.06], [-10.87, 3.52, 26.48], [-8.64, 3.49, 26.44], [-9.74, 0.41, 25.76], [-9.76, 3.54, 25.79], [-10.87, 0.4, 25.12], [-8.6, 0.35, 25.17], [-9.79, 3.53, 24.52], [-7.18, 2.39, 24.61]], "largest_force_eV_per_A": 0.015}, "run_times": ["structure search with the learned potential PET-MAD and D3 (246 atoms): 683 s on 16 vCPUs (AMD EPYC).", "r²SCAN+rVV10 potentials and edges of a bulk crystal in our DFT code, 2 runs (4 to 20 atoms): 7 to 9 s each on 16 vCPUs (AMD EPYC, Intel Xeon).", "HSE06 band edges of a bulk crystal in our DFT code, 2 runs (4 to 20 atoms): 7 to 9 s each on 16 vCPUs (AMD EPYC).", "r²SCAN+rVV10 relaxation of a slab in our DFT code, 4 runs (96 to 246 atoms): 120 to 4,649 s each on 16 vCPUs (AMD EPYC, Intel Xeon).", "r²SCAN+rVV10 single point of a slab in our DFT code, 3 runs (96 to 246 atoms): 72 to 377 s each on 16 vCPUs (AMD EPYC)."]}